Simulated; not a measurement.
{"material": "SiC₂N₄(110) on Ir(110)", "what": "A dielectric film's permittivity, and the inverse capacitance of its ideal interface, calculated in r²SCAN+rVV10", "method": "The two crystals were to be joined by the learned potential PET-MAD, and then relaxed and gated in r²SCAN+rVV10.", "no_value": "The search with the learned potential PET-MAD found no abrupt interface. In its best placings, atoms crossed it, moved far, formed molecules or collapsed together.", "bulk_crystal": {"method": "The dielectric response of the film's bulk crystal in r²SCAN+rVV10, along the film's normal, at 0 K and in a fixed cell", "program": "dft", "known_error": "Against measurements, the electronic value was 5% too high on average (41 crystals). The static one was a median of 5% off (43), but up to 60% too high where a mode is soft, and over three times too high in rutile.", "why_null": "The crystal has an unstable mode at 0 K, and so no static permittivity.", "pressure_at_this_lattice_GPa": -0.1, "static_permittivity": null, "electronic_permittivity": 2.49}, "run_times": ["structure search with the learned potential PET-MAD and D3, with no result: 592 s on 16 vCPUs (Intel Xeon).", "r²SCAN+rVV10 dielectric response of the bulk crystal (14 atoms): 50 s on 16 vCPUs (AMD EPYC)."]}